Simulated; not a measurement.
{"series": "Pairs of Ca on a site of Al with a defect on a site of O in α-Al2O3, at the charge +1", "what_changes": "the partner", "about": "These values are gathered from the members' own records, and the series may have further members that aren't given here. A pair of members is compared in the methods that have both. The methods disagree on it if two put it in opposite orders, each by more than any stated margin, and it's otherwise too close to tell if one is within that margin. Signs are counted likewise. A percentage is null where the mean size is within the margin. Agreement between methods doesn't show that they're right.", "quantities": [{"quantity": "the relaxation volume with the Fermi level tied to the conduction band's edge, in Å³", "methods_and_checks": ["Plane-wave PAW DFT, from supercells' stresses, with each method on its own lattice. Against measurements, and as a share of their mean size, HSE06 missed the volumes of 12 dopants in Si, Ge, GaAs and diamond by 20% on average, the pressure shifts of 16 levels in Si, Ge, GaAs and InP by 19%, and the traceless dipoles of 6 defects in Si and diamond by 26%, with every clear sign right. Most of those levels' shifts are largely the band's own. No other host was checked, and so no oxide or nitride."], "members": [{"member": "C on a site of O", "HSE06": 26.7, "DD-r²SCAN": 26.1, "r²SCAN": 26.6}, {"member": "Cl on a site of O", "HSE06": 31.1, "DD-r²SCAN": 30.6, "r²SCAN": 30.9}, {"member": "F on a site of O", "HSE06": 21.6, "DD-r²SCAN": 21.1, "r²SCAN": 21.1}, {"member": "a vacancy of O", "HSE06": 17.8, "DD-r²SCAN": 17.3, "r²SCAN": 17.5}], "agreement": {"margin": 0.7, "all methods": {"on_each_member's_sign": {"agree": 4, "disagree": 0}, "on_each_pair's_order": {"agree": 6, "disagree": 0}}, "DD-r²SCAN against HSE06": {"on_each_member's_sign": {"agree": 4, "disagree": 0}, "on_each_pair's_order": {"agree": 6, "disagree": 0}, "mean_difference": -0.525, "mean_absolute_difference_as_percent_of_the_mean_size": 2.2, "mean_absolute_difference_in_changes_between_members_as_percent_of_their_mean_size": 0.7}, "r²SCAN against HSE06": {"on_each_member's_sign": {"agree": 4, "disagree": 0}, "on_each_pair's_order": {"agree": 6, "disagree": 0}, "mean_difference": -0.275, "mean_absolute_difference_as_percent_of_the_mean_size": 1.1, "mean_absolute_difference_in_changes_between_members_as_percent_of_their_mean_size": 2.9}}}]}